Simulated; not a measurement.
{"material": "Pm-3m Ca₃BiN(110) on Pnma LaYO₃(100)", "family": "junctions of semiconductors and insulators", "design": {"substrate": "LaYO3", "film": "Ca3BiN", "fit": 1}, "method": "One abrupt interface between two stoichiometric slabs in vacuum, at 0 K, with the film strained to the substrate. Indices are on the axes of each space group's standard setting. Each crystal was relaxed beforehand in r²SCAN+rVV10 in VASP. The learned potential PET-MAD ranked its faces and endings, and with D3 chose the arrangement, and but for magnetic metals and some other magnets set the film's thinning and inner displacements and each slab's far face, which DFT holds as they are. r²SCAN+rVV10 in our DFT code (PAW, 480 eV, dipole correction) relaxed up to 6 Å on each side of the interface, and the same atoms of each slab alone, for up to three pairs of endings. The values are those of the pair with the highest work of separation less the cost of its two cuts, which is the potential's less what the bare slabs gain in DFT. Band edges are those of the unstrained bulk crystals in HSE06, plus any spin–orbit shift, lined up by the atoms' potentials in each slab's middle, and followed to the interface along any field there. The spin–orbit shifts of Ca₃BiN are HSE06's own, on that build. They're how far the whole zone's edges move, against the mean potential, when the coupling is turned on. The spin–orbit shifts of LaYO₃ are from r²SCAN in VASP.", "check_against_measurements": {"summary": "The valence offsets were compared with published measurements on 103 pairs, whatever face was measured, and the conduction offsets on 40, many of them derived from measured gaps. They were 0.91 and 0.93 eV off (root mean square). Half of the valence offsets were within 0.38 eV, but 19 missed by over 1 eV, and the worst by 3.9 eV. Sorted afterwards, those with a face that is said to be made neutral by a partly filled plane, or with a warning of a field, did no better than predicting no change, and those with a gap of over 6 eV were about 1.2 eV off. The work and the dipole are unchecked. About a fifth of the library was added after this comparison: most of its magnets, ordered alloys and semimetals, every crystal of over 24 atoms, and those with Pr, Nd or a noble gas.", "properties": {"valence offset": {"bar": "missed, with a mean error in a change of 0.92 eV, against a bar of 0.35 and 1.76 for predicting no change", "least_change_taken_as_resolved": "0.95 eV"}, "conduction offset": {"bar": "missed, with a mean error in a change of 0.70 eV, against a bar of 0.35 and 1.42 for predicting no change", "least_change_taken_as_resolved": "0.95 eV"}}}, "warnings": ["Nothing tests how far the two crystals would react in time, or whether this interface could be grown. Other faces, endings or oxygen contents can give very different values."], "caution": "Some of these results are doubtful; see the notes after them.", "substrate": {"formula": "LaYO3", "space_group": "Pnma", "lattice_lengths_A": [6.075, 8.487, 5.868], "face": "(100)", "cells_in_the_ending": 1, "outer_planes_before_relaxing": "O₂, LaO at 0.8 Å, Y₂ at 1.2 Å, LaO at 1.5 Å", "on_the_relaxed_bare_face": "each element's outermost atom lies at a depth of 0.0 Å for O, 0.6 Å for La and 0.8 Å for Y", "hse06_gap_eV": 6.29, "r2scan_rvv10_gap_without_spin_orbit_coupling_eV": 4.99, "spin_orbit_coupling_included": true, "bare_ionisation_energy_eV": 6.52, "bare_electron_affinity_eV": 0.23}, "film": {"formula": "Ca3BiN", "space_group": "Pm-3m", "lattice_lengths_A": [4.877, 4.877, 4.877], "face": "(110)", "cells_in_the_ending": 1, "outer_planes_before_relaxing": "Ca, CaBiN at 1.7 Å (the cut goes through a plane of Ca₂, and leaves it partly filled, with Ca)", "on_the_relaxed_bare_face": "each element's outermost atom lies at a depth of 0.0 Å for Ca, 1.4 Å for N and 1.4 Å for Bi", "note": "The lattice lengths are the unstrained crystal's, and the bare levels the strained film's.", "hse06_gap_eV": 0.6, "r2scan_rvv10_gap_without_spin_orbit_coupling_eV": 0.7, "spin_orbit_coupling_included": true, "bare_ionisation_energy_eV": 1.67, "bare_electron_affinity_eV": 1.06}, "fit": "3 cells of Ca₃BiN(110) on 2 of LaYO₃(100), with [1-11] along [010], in 99.6 Å² and 225 atoms; the film is strained by +0.5% and −1.8% in the plane and +0.4% along its normal", "values": {"valence_offset_eV": 4.68, "conduction_offset_eV": -1.01, "work_of_separation_J_per_m2": 0.79, "shortest_distance_across_A": 2.23, "interface_dipole_eV": -0.17, "alignment": "straddling (type I), with the lower conduction edge in Ca₃BiN and the higher valence edge in Ca₃BiN"}, "standard_errors": {}, "definitions": {"valence_offset_eV": "The film's valence edge less the substrate's.", "conduction_offset_eV": "The film's conduction edge less the substrate's.", "work_of_separation_J_per_m2": "The energy to part the interface into two relaxed slabs, with the film still strained.", "shortest_distance_across_A": "The shortest distance between an atom of the substrate and one of the film.", "interface_dipole_eV": "How far joining raises the film's levels against the substrate's, from where a common vacuum level puts them."}, "search": ["the learned potential PET-MAD, with D3's dispersion, relaxed 32 placings, and has a work of separation of 0.86 J/m² for this one", "LaYO₃ ends, before relaxing and in one cell of its face, in O₂, LaO at 0.8 Å, Y₂ at 1.2 Å, LaO at 1.5 Å", "Ca₃BiN ends, before relaxing and in one cell of its face, in Ca, CaBiN at 1.7 Å (the cut goes through a plane of Ca₂, and leaves it partly filled, with Ca)"], "other_endings": [], "bonding": "shortest distance across 2.23 Å (Ca–O, the film's atom first); contacts within 1.17 times their covalent radii and 0.7 Å of both atoms' shortest: Ca–O 5.0 per nm² at 2.23–2.46 Å, Bi–La 1.0 per nm² at 3.43 Å", "structure": {"cell_A": [[0.0, 8.487, 0.0], [-11.735, 0.0, 0.0], [0.0, 0.0, 56.0]], "symbols": "O O O La Y Y La O O O O O O La Y Y La O O O O O O La Y Y La O O O O O O La Y Y La O O O O O O La Y Y La O O O O O O La Y Y La O O O O O O La Y Y La O O O O O O La Y Y La O O O O O O La Y Y La O O O O O O La Y Y La O O O O O O La Y Y La O O O O O O La Y Y La O O O Ca Ca Bi N Ca Ca Ca Bi N Ca Ca Ca Bi N Ca Ca Ca Bi N Ca Ca Ca Bi N Ca Ca Ca Bi N Ca Ca Ca Bi N Ca Ca Ca Bi N Ca Ca Ca Bi N Ca Ca Ca Bi N Ca Ca Ca Bi N Ca Ca Ca Bi N Ca Ca Ca Bi N Ca Ca Ca Bi N Ca Ca Ca Bi N Ca Ca Ca Bi N Ca Ca Ca Bi N Ca Ca Ca Bi N Ca Ca Ca Bi N Ca Ca Ca Bi N Ca Ca Ca Bi N Ca", "substrate_atoms": 120, "positions_from_the_learned_potential_A": [[-0.75, 4.11, 6.97], [-0.75, 0.13, 6.97], [-3.59, 2.12, 7.44], [-5.92, 6.36, 7.62], [-2.77, 0.1, 7.83], [-2.77, 4.14, 7.83], [-11.67, 2.12, 7.93], [-2.29, 6.36, 8.04], [-4.6, 4.88, 9.0], [-4.6, 7.86, 8.99], [-1.86, 3.69, 9.7], [-1.86, 0.55, 9.7], [-5.1, 2.12, 10.38], [-3.07, 6.37, 10.47], [-5.84, 0.01, 10.79], [-5.84, 4.23, 10.79], [-2.85, 2.12, 11.15], [-0.72, 6.37, 11.09], [-4.06, 4.83, 11.99], [-4.06, 7.9, 11.99], [-1.13, 3.66, 12.67], [-1.13, 0.59, 12.67], [-3.7, 2.12, 13.49], [-5.77, 6.37, 13.55], [-2.93, 0.0, 13.85], [-2.93, 4.24, 13.85], [-0.09, 2.12, 14.15], [-2.17, 6.37, 14.21], [-4.74, 4.83, 15.03], [-4.74, 7.9, 15.03], [-1.81, 3.66, 15.71], [-1.81, 0.59, 15.71], [-5.1, 2.12, 16.52], [-3.03, 6.37, 16.58], [-5.87, 0.0, 16.89], [-5.87, 4.24, 16.89], [-2.84, 2.12, 17.19], [-0.76, 6.37, 17.25], [-4.06, 4.83, 18.07], [-4.06, 7.9, 18.07], [-1.13, 3.66, 18.75], [-1.13, 0.59, 18.75], [-3.6, 2.08, 19.69], [-5.79, 6.35, 19.54], [-2.91, 8.44, 19.93], [-2.9, 4.25, 19.97], [-0.14, 2.1, 20.25], [-2.15, 6.34, 20.46], [-4.88, 4.68, 20.91], [-4.7, 7.84, 21.12], [-1.67, 3.51, 21.76], [-1.76, 0.43, 21.96], [-5.22, 2.14, 22.6], [-2.94, 6.53, 22.88], [-5.87, 8.41, 22.79], [-5.78, 4.36, 22.8], [-3.02, 2.03, 23.15], [-0.68, 6.37, 23.51], [-3.76, 4.41, 23.72], [-3.99, 8.37, 23.98], [-6.62, 4.11, 6.97], [-6.62, 0.13, 6.97], [-9.45, 2.12, 7.44], [-0.05, 6.36, 7.62], [-8.63, 0.1, 7.83], [-8.63, 4.14, 7.83], [-5.81, 2.12, 7.93], [-8.16, 6.36, 8.04], [-10.47, 4.88, 9.0], [-10.47, 7.86, 8.99], [-7.73, 3.69, 9.7], [-7.73, 0.55, 9.7], [-10.96, 2.12, 10.38], [-8.94, 6.37, 10.47], [-11.71, 0.01, 10.79], [-11.7, 4.23, 10.79], [-8.71, 2.12, 11.15], [-6.59, 6.37, 11.09], [-9.93, 4.83, 11.99], [-9.93, 7.9, 11.99], [-6.99, 3.66, 12.67], [-6.99, 0.59, 12.67], [-9.56, 2.12, 13.49], [-11.64, 6.37, 13.55], [-8.8, 0.0, 13.85], [-8.8, 4.24, 13.85], [-5.96, 2.12, 14.15], [-8.04, 6.37, 14.21], [-10.61, 4.83, 15.03], [-10.61, 7.9, 15.03], [-7.68, 3.66, 15.71], [-7.68, 0.59, 15.71], [-10.97, 2.12, 16.52], [-8.89, 6.37, 16.58], [0.0, 0.0, 16.89], [0.0, 4.24, 16.89], [-8.71, 2.12, 17.19], [-6.63, 6.37, 17.25], [-9.93, 4.83, 18.07], [-9.93, 7.9, 18.07], [-6.99, 3.66, 18.75], [-6.99, 0.59, 18.75], [-9.59, 2.14, 19.62], [-11.64, 6.39, 19.58], [-8.79, 0.04, 19.92], [-8.81, 4.25, 19.87], [-5.94, 2.16, 20.19], [-8.07, 6.39, 20.24], [-10.62, 4.86, 21.11], [-10.67, 7.94, 21.1], [-7.68, 3.77, 21.79], [-7.57, 0.78, 21.66], [-11.04, 2.14, 22.72], [-8.8, 6.29, 22.57], [-11.52, 8.46, 23.04], [-11.63, 4.31, 22.9], [-8.78, 2.27, 23.17], [-6.57, 6.37, 23.15], [-9.64, 4.59, 23.91], [-9.39, 8.29, 23.69], [-0.46, 5.94, 49.03], [-1.23, 2.84, 47.71], [-11.09, 0.07, 47.66], [-11.2, 4.52, 47.67], [-10.09, 2.9, 46.12], [-0.31, 5.74, 45.83], [-11.12, 0.16, 44.24], [-1.3, 2.94, 44.22], [-9.16, 1.57, 44.22], [-0.36, 5.81, 42.52], [-10.14, 2.98, 42.52], [-1.34, 2.98, 40.79], [-11.12, 0.15, 40.79], [-11.12, 4.39, 40.79], [-10.14, 2.98, 39.06], [-0.36, 5.81, 39.06], [-11.12, 0.15, 37.33], [-1.34, 2.98, 37.33], [-9.16, 1.56, 37.33], [-0.36, 5.81, 35.6], [-10.14, 2.98, 35.6], [-1.34, 2.98, 33.87], [-11.12, 0.15, 33.87], [-11.12, 4.39, 33.87], [-10.14, 2.98, 32.14], [-0.36, 5.81, 32.14], [-11.11, 0.19, 30.43], [-1.33, 2.98, 30.47], [-9.15, 1.55, 30.41], [-0.16, 5.82, 28.86], [-10.05, 2.92, 28.55], [-1.21, 2.99, 27.04], [-11.25, 0.28, 27.04], [-11.2, 4.54, 27.04], [-0.48, 6.15, 25.8], [-8.28, 0.28, 49.03], [-9.06, 5.67, 47.71], [-7.17, 2.9, 47.66], [-7.29, 7.35, 47.67], [-6.18, 5.73, 46.12], [-8.14, 0.08, 45.83], [-7.21, 2.99, 44.24], [-9.13, 5.77, 44.22], [-5.25, 4.4, 44.22], [-8.18, 0.15, 42.52], [-6.23, 5.81, 42.52], [-9.16, 5.81, 40.79], [-7.2, 2.98, 40.79], [-7.2, 7.22, 40.79], [-6.23, 5.81, 39.06], [-8.18, 0.15, 39.06], [-7.2, 2.98, 37.33], [-9.16, 5.81, 37.33], [-5.25, 4.39, 37.33], [-8.18, 0.15, 35.6], [-6.23, 5.81, 35.6], [-9.16, 5.81, 33.87], [-7.2, 2.98, 33.87], [-7.2, 7.22, 33.87], [-6.23, 5.81, 32.14], [-8.18, 0.15, 32.14], [-7.2, 2.95, 30.39], [-9.12, 5.74, 30.53], [-5.25, 4.34, 30.41], [-8.19, 8.37, 28.74], [-6.27, 5.76, 28.42], [-9.06, 5.13, 26.24], [-7.13, 2.62, 26.59], [-7.65, 6.87, 27.01], [-8.5, 8.4, 25.73], [-4.37, 3.11, 49.03], [-5.14, 0.01, 47.71], [-3.26, 5.73, 47.66], [-3.38, 1.69, 47.67], [-2.27, 0.07, 46.12], [-4.22, 2.91, 45.83], [-3.3, 5.82, 44.24], [-5.21, 0.11, 44.22], [-1.34, 7.22, 44.22], [-4.27, 2.98, 42.52], [-2.31, 0.15, 42.52], [-5.25, 0.15, 40.79], [-3.29, 5.81, 40.79], [-3.29, 1.56, 40.79], [-2.31, 0.15, 39.06], [-4.27, 2.98, 39.06], [-3.29, 5.81, 37.33], [-5.25, 0.15, 37.33], [-1.34, 7.22, 37.33], [-4.27, 2.98, 35.6], [-2.31, 0.15, 35.6], [-5.25, 0.15, 33.87], [-3.29, 5.81, 33.87], [-3.29, 1.56, 33.87], [-2.31, 0.15, 32.14], [-4.27, 2.98, 32.14], [-3.32, 5.82, 30.41], [-5.24, 0.15, 30.43], [-1.32, 7.26, 30.49], [-4.25, 2.89, 28.77], [-2.25, 0.14, 28.71], [-4.59, 0.2, 26.22], [-3.18, 5.99, 27.25], [-3.3, 2.0, 26.75], [-4.35, 3.74, 25.77]], "relaxed_positions_A": [[-0.75, 4.11, 6.97], [-0.75, 0.13, 6.97], [-3.59, 2.12, 7.44], [-5.92, 6.36, 7.62], [-2.77, 0.1, 7.83], [-2.77, 4.14, 7.83], [-11.67, 2.12, 7.93], [-2.29, 6.36, 8.04], [-4.6, 4.88, 9.0], [-4.6, 7.86, 8.99], [-1.86, 3.69, 9.7], [-1.86, 0.55, 9.7], [-5.1, 2.12, 10.38], [-3.07, 6.37, 10.47], [-5.84, 0.01, 10.79], [-5.84, 4.23, 10.79], [-2.85, 2.12, 11.15], [-0.72, 6.37, 11.09], [-4.06, 4.83, 11.99], [-4.06, 7.9, 11.99], [-1.13, 3.66, 12.67], [-1.13, 0.59, 12.67], [-3.7, 2.12, 13.49], [-5.77, 6.37, 13.55], [-2.93, 0.0, 13.85], [-2.93, 4.24, 13.85], [-0.09, 2.12, 14.15], [-2.17, 6.37, 14.21], [-4.74, 4.83, 15.03], [-4.74, 7.9, 15.03], [-1.81, 3.66, 15.71], [-1.81, 0.59, 15.71], [-5.1, 2.12, 16.52], [-3.03, 6.37, 16.58], [-5.87, 0.0, 16.89], [-5.87, 4.24, 16.89], [-2.84, 2.12, 17.19], [-0.76, 6.37, 17.25], [-4.06, 4.83, 18.07], [-4.06, 7.9, 18.07], [-1.13, 3.66, 18.75], [-1.13, 0.59, 18.75], [-3.59, 2.1, 19.62], [-5.8, 6.37, 19.6], [-2.9, 8.45, 19.95], [-2.9, 4.25, 19.98], [-0.14, 2.1, 20.27], [-2.15, 6.35, 20.41], [-4.86, 4.7, 20.94], [-4.74, 7.94, 21.09], [-1.66, 3.53, 21.74], [-1.74, 0.45, 21.92], [-5.13, 2.15, 22.52], [-2.97, 6.52, 22.88], [-5.86, 8.49, 22.87], [-5.77, 4.33, 22.85], [-2.96, 2.04, 23.19], [-0.7, 6.36, 23.52], [-3.74, 4.43, 23.72], [-3.95, 8.36, 23.97], [-6.62, 4.11, 6.97], [-6.62, 0.13, 6.97], [-9.45, 2.12, 7.44], [-0.05, 6.36, 7.62], [-8.63, 0.1, 7.83], [-8.63, 4.14, 7.83], [-5.81, 2.12, 7.93], [-8.16, 6.36, 8.04], [-10.47, 4.88, 9.0], [-10.47, 7.86, 8.99], [-7.73, 3.69, 9.7], [-7.73, 0.55, 9.7], [-10.96, 2.12, 10.38], [-8.94, 6.37, 10.47], [-11.71, 0.01, 10.79], [-11.7, 4.23, 10.79], [-8.71, 2.12, 11.15], [-6.59, 6.37, 11.09], [-9.93, 4.83, 11.99], [-9.93, 7.9, 11.99], [-6.99, 3.66, 12.67], [-6.99, 0.59, 12.67], [-9.56, 2.12, 13.49], [-11.64, 6.37, 13.55], [-8.8, 0.0, 13.85], [-8.8, 4.24, 13.85], [-5.96, 2.12, 14.15], [-8.04, 6.37, 14.21], [-10.61, 4.83, 15.03], [-10.61, 7.9, 15.03], [-7.68, 3.66, 15.71], [-7.68, 0.59, 15.71], [-10.97, 2.12, 16.52], [-8.89, 6.37, 16.58], [0.0, 0.0, 16.89], [0.0, 4.24, 16.89], [-8.71, 2.12, 17.19], [-6.63, 6.37, 17.25], [-9.93, 4.83, 18.07], [-9.93, 7.9, 18.07], [-6.99, 3.66, 18.75], [-6.99, 0.59, 18.75], [-9.59, 2.14, 19.6], [-11.64, 6.39, 19.6], [-8.79, 0.05, 19.94], [-8.8, 4.23, 19.89], [-5.92, 2.15, 20.2], [-8.09, 6.39, 20.2], [-10.63, 4.82, 21.1], [-10.67, 7.96, 21.08], [-7.67, 3.78, 21.79], [-7.55, 0.78, 21.66], [-11.08, 2.13, 22.73], [-8.76, 6.28, 22.56], [-11.51, 8.43, 23.04], [-11.64, 4.31, 22.93], [-8.81, 2.28, 23.18], [-6.51, 6.39, 23.04], [-9.67, 4.62, 23.9], [-9.41, 8.24, 23.68], [-0.43, 5.91, 49.09], [-1.2, 2.81, 47.78], [-11.06, 0.05, 47.72], [-11.17, 4.5, 47.73], [-10.06, 2.87, 46.18], [-0.28, 5.72, 45.89], [-11.09, 0.13, 44.3], [-1.27, 2.91, 44.28], [-9.13, 1.54, 44.28], [-0.33, 5.78, 42.59], [-10.11, 2.95, 42.59], [-1.3, 2.95, 40.86], [-11.08, 0.12, 40.86], [-11.08, 4.37, 40.86], [-10.11, 2.95, 39.12], [-0.33, 5.78, 39.12], [-11.08, 0.12, 37.39], [-1.3, 2.95, 37.39], [-9.13, 1.54, 37.39], [-0.33, 5.78, 35.66], [-10.11, 2.95, 35.66], [-1.3, 2.95, 33.93], [-11.08, 0.12, 33.93], [-11.08, 4.37, 33.93], [-10.11, 2.95, 32.2], [-0.33, 5.78, 32.2], [-11.09, 0.17, 30.51], [-1.29, 2.96, 30.49], [-9.11, 1.53, 30.4], [-0.13, 5.81, 28.89], [-10.06, 2.89, 28.63], [-1.2, 2.98, 27.07], [-11.25, 0.29, 27.05], [-11.18, 4.53, 27.06], [-0.46, 6.14, 25.81], [-8.25, 0.25, 49.09], [-9.02, 5.64, 47.78], [-7.14, 2.88, 47.72], [-7.26, 7.33, 47.73], [-6.15, 5.7, 46.18], [-8.1, 0.06, 45.89], [-7.18, 2.96, 44.3], [-9.1, 5.74, 44.28], [-5.22, 4.37, 44.28], [-8.15, 0.12, 42.59], [-6.19, 5.78, 42.59], [-9.13, 5.78, 40.86], [-7.17, 2.95, 40.86], [-7.17, 7.2, 40.86], [-6.19, 5.78, 39.12], [-8.15, 0.12, 39.12], [-7.17, 2.95, 37.39], [-9.13, 5.78, 37.39], [-5.22, 4.37, 37.39], [-8.15, 0.12, 35.66], [-6.19, 5.78, 35.66], [-9.13, 5.78, 33.93], [-7.17, 2.95, 33.93], [-7.17, 7.2, 33.93], [-6.19, 5.78, 32.2], [-8.15, 0.12, 32.2], [-7.17, 2.93, 30.53], [-9.09, 5.71, 30.56], [-5.24, 4.32, 30.42], [-8.19, 8.35, 28.79], [-6.21, 5.79, 28.52], [-9.04, 5.05, 26.24], [-7.08, 2.52, 26.14], [-7.67, 6.8, 27.06], [-8.54, 8.3, 25.73], [-4.34, 3.08, 49.09], [-5.11, -0.02, 47.78], [-3.23, 5.71, 47.72], [-3.35, 1.67, 47.73], [-2.24, 0.04, 46.18], [-4.19, 2.89, 45.89], [-3.27, 5.79, 44.3], [-5.18, 0.08, 44.28], [-1.31, 7.2, 44.28], [-4.24, 2.95, 42.59], [-2.28, 0.12, 42.59], [-5.22, 0.12, 40.86], [-3.26, 5.78, 40.86], [-3.26, 1.54, 40.86], [-2.28, 0.12, 39.12], [-4.24, 2.95, 39.12], [-3.26, 5.78, 37.39], [-5.22, 0.12, 37.39], [-1.3, 7.2, 37.39], [-4.24, 2.95, 35.66], [-2.28, 0.12, 35.66], [-5.22, 0.12, 33.93], [-3.26, 5.78, 33.93], [-3.26, 1.54, 33.93], [-2.28, 0.12, 32.2], [-4.24, 2.95, 32.2], [-3.27, 5.79, 30.47], [-5.22, 0.12, 30.43], [-1.28, 7.24, 30.52], [-4.21, 2.87, 28.82], [-2.21, 0.11, 28.79], [-4.53, 0.2, 26.23], [-3.15, 6.0, 27.3], [-3.3, 2.02, 26.77], [-4.29, 3.78, 25.8]], "largest_force_eV_per_A": 0.043}, "notes_on_the_results": {"warnings": ["Ca₃BiN's bare levels, and so the dipole, are those of its partly filled plane, and may be far from a real surface's. So may the line-up, where the crystals hardly bond.", "The crystals have begun to react or mix, and the values include that. These atoms have lost at least half of their shortest bonds to their own crystal, and are bonded to the other: 1 Ca of Ca₃BiN (from N to O).", "The comparison with measurements had no search of the whole zone, and took every spin–orbit shift from r²SCAN, so it doesn't test how the edges of LaYO₃ and Ca₃BiN are found here."]}, "run_times": ["structure search with the learned potential PET-MAD and D3 (225 atoms): 528 s on 16 vCPUs (AMD EPYC).", "r²SCAN+rVV10 potentials and edges of a bulk crystal in our DFT code, 2 runs (5 to 20 atoms): 5 to 8 s each on 16 vCPUs (AMD EPYC).", "HSE06 band edges of a bulk crystal in our DFT code (20 atoms): 29 s on 60 vCPUs (AMD EPYC).", "HSE06 band edges of a bulk crystal in our DFT code (5 atoms): 7 s on 16 vCPUs (AMD EPYC).", "r²SCAN+rVV10 relaxation of a slab in our DFT code, 3 runs (105 to 225 atoms): 142 to 1,324 s each on 16 vCPUs (Intel Xeon).", "r²SCAN+rVV10 single point of a slab in our DFT code (225 atoms): 423 s on 60 vCPUs (Intel Xeon).", "r²SCAN+rVV10 single point of a slab in our DFT code, 2 runs (105 to 120 atoms): 96 to 105 s each on 16 vCPUs (Intel Xeon).", "HSE06 band edges of LaYO₃, at listed points and over the zone, in our DFT code (20 atoms): 23 s on 16 vCPUs (AMD EPYC).", "HSE06 band edges of Ca₃BiN, at listed points and over the zone, in our DFT code (5 atoms): 8 s on 16 vCPUs (AMD EPYC).", "HSE06 band edges of Ca₃BiN over the zone, without and with spin–orbit coupling, each started from r²SCAN, in our DFT code (5 atoms): 58 s on 16 vCPUs (Intel Xeon)."]}